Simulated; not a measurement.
{"subject": "Segregation of Ca to the Σ5 (310)[001] symmetric tilt boundary of Cu (fcc)", "series": ["Guests at the Σ5 (310)[001] symmetric tilt boundary of Cu (fcc), in which the guest changes", "Ca at the grain boundaries of Cu (fcc), in which the boundary changes", "Ca at the Σ5 (310)[001] symmetric tilt boundary of fcc metals, in which the host changes"], "method": "Plane-wave PAW r²SCAN, at a cutoff of 450 eV, with no spin–orbit coupling, zero-point energy or entropy. The periodic cell has 160 sites and one guest for every 0.81 nm² of the boundary, 9.1 Å from its images. Its size is fixed, and its second boundary, whose atoms are held, is 11.6 Å away. The learned potential PET-MAD proposed forms at the boundary from 22 starts. r²SCAN relaxed 7 of those forms, mostly the likeliest to be lowest. The perfect crystal, in a cell of 108 sites, was searched likewise. The starts had the guest both on sites and in holes, and an atom that it replaces goes to the perfect crystal. A guest beside a vacancy wasn't tried, and a large one may lie lower there. Relaxations ran to 0.015 eV/Å, looser than the program's default, on 4 k-points with a Gaussian smearing of 0.25 eV. Each energy is a single point on 32 k-points, at a smearing of 0.15 eV, with a search for lower electronic states, extrapolated to no smearing. In those the program solves a few k-points and interpolates to the rest, which isn't its default, and the search's trials take a coarser mesh. The other cells' meshes are about as dense. The other methods are such single points on r²SCAN's lowest structures, scaled to their own volume of Cu: PBEsol (360 eV, lengths × 0.9964) and RPBE (360 eV, lengths × 1.0269). Neighbours are an element's atoms up to 1.25 times as far as its nearest. A segregation energy is a form's energy less that of the guest's lowest form in the perfect crystal, so a negative one means that the boundary binds it. Whether the guest would dissolve or precipitate isn't tested.", "known_errors": "In our tests on 14 cases in metals, twice the area moved the lowest segregation energy by 0.04 eV on average (6% of the mean size, and at most 0.20 eV), and the change in the work of separation by 0.05 eV on average (5% of the mean size, and at most 0.39 eV). Harder searches on other potentials found a form over 0.05 eV lower, in the bulk or at the boundary, in none of 40 random cases, and on the faces in 1 of 40.", "lab_check": "This sort missed its lab check, of segregation energies in metals. Differences between guests' enthalpies in one metal were off by 0.43 eV, or 139% of their measured size. The median of three of our higher-energy boundaries stood for a polycrystal. Ours is the lowest site's energy at 0 K, while a measurement is made hot, and averages over many sites.", "clean_boundary": {"method": "r²SCAN", "crystal": "fcc", "sigma": 5, "disorientation_deg": 36.87, "energy_J_m2": 0.972, "excess_volume_A": 0.33, "work_of_separation_J_m2": 2.82, "roomiest_hole_radius_A": 2.03, "roomiest_hole_radius_in_the_bulk_A": 1.79, "repeat_in_coincidence_cells": 1, "found_by": "A search of 1,189 trials on interatomic potentials, ranked by the learned PET-MAD, varied the grains' slide, the boundary's number of atoms and its repeat, at the crystal's composition. r²SCAN relaxed the lowest candidates, and this is the lowest of those that ended soundly, or the simplest that ties with it."}, "in_the_perfect_crystal": [{"form": "in place of Cu", "r²SCAN": {"site_without_the_guest": {"neighbours": "12 Cu at a mean 2.53 Å", "Voronoi_volume_A3": 11.4}, "guest_to_neighbours_A": {"Cu": [2.67, 2.67, 2.67, 2.67, 2.67, 2.67, 2.67, 2.67, 2.67, 2.67, 2.67, 2.67]}, "guest_Voronoi_volume_A3": 13.4, "largest_move_of_the_host_A": 0.14, "guest_Bader_charge_e": 1.2}}], "at_the_boundary": [{"form": "in place of Cu, on the plane (the roomiest site)", "such_places_per_nm2": 4.95, "r²SCAN": {"site_without_the_guest": {"neighbours": "14 Cu at a mean 2.75 Å", "Voronoi_volume_A3": 14.1}, "guest_to_neighbours_A": {"Cu": [2.76, 2.76, 2.76, 2.76, 2.79, 2.79, 2.91, 2.91, 2.91, 2.91, 2.92, 2.92, 2.99, 2.99]}, "guest_Voronoi_volume_A3": 16.0, "largest_move_of_the_host_A": 0.2, "guest_Bader_charge_e": 1.32, "segregation_energy_eV": -2.08}}, {"form": "on a site of Cu, whose atom it has pushed into a hole, on the plane", "such_places_per_nm2": 4.95, "r²SCAN": {"site_without_the_guest": {"neighbours": "14 Cu at a mean 2.75 Å", "Voronoi_volume_A3": 14.1}, "guest_to_neighbours_A": {"Cu": [2.71, 2.71, 2.75, 2.76, 2.77, 2.79, 2.91, 2.91, 2.92, 2.92, 2.96, 2.97, 2.97, 2.98]}, "guest_Voronoi_volume_A3": 15.9, "largest_move_of_the_host_but_for_the_pushed_atom_A": 0.41, "guest_Bader_charge_e": 1.31, "segregation_energy_eV": -1.6}}, {"form": "in place of Cu, 1.6 Å from the plane", "such_places_per_nm2": 9.89, "r²SCAN": {"site_without_the_guest": {"neighbours": "11 Cu at a mean 2.54 Å", "Voronoi_volume_A3": 12.2}, "guest_off_that_site_A": 0.47, "guest_to_neighbours_A": {"Cu": [2.7, 2.7, 2.78, 2.78, 2.82, 2.82, 2.85, 2.86, 2.87, 2.87, 2.98, 2.98, 2.98, 3.14, 3.3]}, "guest_Voronoi_volume_A3": 15.9, "largest_move_of_the_host_A": 0.64, "guest_Bader_charge_e": 1.31, "segregation_energy_eV": -1.22}}, {"form": "on a site of Cu, whose atom it has pushed into a hole, 1.6 Å from the plane", "such_places_per_nm2": 9.89, "r²SCAN": {"site_without_the_guest": {"neighbours": "11 Cu at a mean 2.54 Å", "Voronoi_volume_A3": 12.2}, "guest_off_that_site_A": 0.49, "guest_to_neighbours_A": {"Cu": [2.68, 2.7, 2.77, 2.8, 2.82, 2.83, 2.84, 2.88, 2.89, 2.91, 3.0, 3.01, 3.02, 3.21, 3.27]}, "guest_Voronoi_volume_A3": 16.1, "largest_move_of_the_host_but_for_the_pushed_atom_A": 1.39, "guest_Bader_charge_e": 1.32, "segregation_energy_eV": -1.17}}, {"form": "in place of Cu, 1.1 Å from the plane", "such_places_per_nm2": 9.89, "r²SCAN": {"site_without_the_guest": {"neighbours": "10 Cu at a mean 2.49 Å", "Voronoi_volume_A3": 11.9}, "guest_off_that_site_A": 0.34, "guest_to_neighbours_A": {"Cu": [2.42, 2.75, 2.75, 2.76, 2.76, 2.78, 2.81, 2.87, 2.92, 2.92]}, "guest_Voronoi_volume_A3": 16.2, "largest_move_of_the_host_A": 0.61, "guest_Bader_charge_e": 1.28, "segregation_energy_eV": -0.82}}, {"form": "in place of Cu, on the plane (the tightest site)", "such_places_per_nm2": 4.95, "r²SCAN": {"site_without_the_guest": {"neighbours": "10 Cu at a mean 2.47 Å", "Voronoi_volume_A3": 11.4}, "guest_off_that_site_A": 0.37, "guest_to_neighbours_A": {"Cu": [2.6, 2.6, 2.7, 2.7, 2.7, 2.7, 2.78, 2.78, 2.92, 2.92, 3.18, 3.19]}, "guest_Voronoi_volume_A3": 15.4, "largest_move_of_the_host_A": 0.5, "guest_Bader_charge_e": 1.26, "segregation_energy_eV": -0.44}}], "lowest_form": {"segregation_energy_eV": {"r²SCAN": -2.08, "PBEsol": -2.05, "RPBE": -1.85}, "agreement": "The methods agree on the sign. In r²SCAN, PBEsol and RPBE the boundary binds the guest. They span 0.23 eV, or 11% of the largest."}, "cohesion": {"method": "The cell is parted at the weakest cut that was found for the clean boundary (others may be as weak) by 13 Å of vacuum, with a dipole correction, and relaxed. The change in the work of separation is the guest's energy on the faces less that in its lowest form at the boundary (Rice and Wang's measure), so a positive one strengthens it and a negative one embrittles it. This is ideal brittle parting, with no plasticity, and it matters only as far as the guest gathers there. r²SCAN relaxed 3 of the potential's forms on the faces.", "lab_check": "This sort passed its lab check, of the sign of a guest's effect on cohesion in metals. Most of those measurements are loose, and the size of the change is unchecked.", "with_the_guest_in_its_lowest_form_on_or_just_under_either_face": {"form": "in place of Cu, 0.8 Å beyond the outermost plane of a face", "r²SCAN": {"site_without_the_guest": {"neighbours": "6 Cu at a mean 2.46 Å"}, "guest_off_that_site_A": 0.77, "guest_to_neighbours_A": {"Cu": [2.87, 2.91, 2.91, 2.92, 2.93, 3.07]}, "largest_move_of_the_host_A": 0.12, "guest_Bader_charge_e": 1.39, "change_in_work_function_eV": -1.11, "segregation_energy_eV": -3.05}, "change_in_work_of_separation_eV_per_guest": {"r²SCAN": -0.96, "PBEsol": -0.97, "RPBE": -0.54}, "at_this_coverage": {"r²SCAN": {"J_m2": -0.19, "percent_of_the_clean_work": -6.7}}, "agreement": "The methods agree on the sign. In r²SCAN, PBEsol and RPBE it lowers the work of separation of the boundary. They span 0.43 eV, or 44% of the largest."}, "with_the_guest_left_where_that_cut_finds_it": {"form": "in place of Cu, 0.4 Å beyond the outermost plane of a face", "r²SCAN": {"site_without_the_guest": {"neighbours": "8 Cu at a mean 2.49 Å"}, "guest_off_that_site_A": 1.02, "guest_to_neighbours_A": {"Cu": [2.79, 2.79, 2.95, 2.95, 3.15, 3.16, 3.16, 3.26, 3.47]}, "largest_move_of_the_host_A": 0.19, "guest_Bader_charge_e": 1.4, "change_in_work_function_eV": -0.76, "segregation_energy_eV": -2.75}, "change_in_work_of_separation_eV_per_guest": {"r²SCAN": -0.66, "PBEsol": -0.64, "RPBE": -0.34}, "at_this_coverage": {"r²SCAN": {"J_m2": -0.13, "percent_of_the_clean_work": -4.6}}, "agreement": "The methods agree on the sign. In r²SCAN, PBEsol and RPBE it lowers the work of this parting, which isn't the easiest. They span 0.32 eV, or 48% of the largest."}}, "structure": {"about": "The lowest form at the boundary, relaxed in r²SCAN, in Å, from the guest outwards. The boundary is normal to z.", "cell": [[7.151, 5.654, 0.0], [-7.151, 5.654, 0.0], [0.0, 0.0, 23.268]], "atoms": "Ca 0.00 0.00 0.00; Cu 1.95 1.55 1.19; Cu 1.96 1.54 -1.19; Cu -1.96 1.55 1.19; Cu -1.96 1.54 -1.19; Cu -1.86 -2.09 0.00; Cu 1.86 -2.09 0.00; Cu 1.81 -0.75 2.15; Cu 1.82 -0.75 -2.15; Cu -1.82 -0.75 2.15; Cu -1.82 -0.75 -2.15; Cu 0.00 0.95 -2.76; Cu 0.00 0.95 2.76; Cu 0.00 -2.54 1.57; Cu 0.00 -2.54 -1.58; Cu 0.00 3.15 -1.52; Cu 0.00 3.15 1.52; Cu 3.50 -0.14 0.01; Cu -3.50 -0.14 0.00; Cu 0.00 -1.33 3.82; Cu 0.00 -1.33 -3.82; Cu 1.84 3.72 0.00; Cu -1.85 3.72 0.00; Cu 3.54 -2.42 1.65; Cu -3.54 -2.42 1.65; Cu 3.54 -2.42 -1.65; Cu -3.55 -2.42 -1.65; Cu 1.79 2.63 -3.34; Cu -1.79 2.63 -3.34; Cu 1.79 2.63 3.34; Cu -1.79 2.63 3.34; Cu 3.61 0.88 2.78; Cu 3.61 0.88 -2.78; Cu -3.61 0.88 2.78; Cu -3.61 0.88 -2.78; Cu 1.78 0.35 4.42; Cu -1.79 0.35 4.42; Cu -1.79 0.35 -4.42; Cu 1.79 0.35 -4.43; Cu 1.77 -3.03 3.31; Cu 1.77 -3.03 -3.31; Cu -1.77 -3.03 3.31; Cu -1.78 -3.03 -3.31; Cu 0.00 2.05 -5.03; Cu 0.00 2.05 5.03; Cu 3.58 -1.35 3.89; Cu 3.58 -1.35 -3.89; Cu -3.59 -1.35 3.89; Cu -3.59 -1.35 -3.89; Cu 0.00 5.51 0.00; Cu 0.00 -4.79 2.73; Cu 0.00 -4.79 -2.73; Cu 5.34 1.40 -1.16; Cu -5.34 1.40 1.16; Cu 5.34 1.40 1.16; Cu -5.34 1.40 -1.16; Cu 0.00 4.29 3.85; Cu 0.00 4.28 -3.85; Cu 5.38 -0.80 -2.14; Cu 5.38 -0.80 2.14; Cu -5.38 -0.80 2.14; Cu -5.38 -0.80 -2.14; Cu 0.00 -0.22 6.11; Cu 0.00 -0.22 -6.11; Cu 1.77 -1.91 -5.56; Cu 1.77 -1.91 5.56; Cu -1.78 -1.91 -5.56; Cu -1.78 -1.91 5.56; Cu 0.00 -3.60 4.99; Cu 0.00 -3.60 -4.99; Cu 3.58 2.05 5.01; Cu 3.58 2.05 -5.01; Cu -3.59 2.05 5.01; Cu -3.59 2.05 -5.01; Cu 1.78 3.74 -5.58; Cu 1.78 3.74 5.58; Cu -1.78 3.74 -5.58; Cu -1.78 3.74 5.58; Cu 5.38 0.34 4.43; Cu 5.38 0.34 -4.43; Cu -5.38 0.34 4.43; Cu -5.39 0.34 -4.43; Cu 1.79 1.48 6.68; Cu 1.79 1.48 -6.68; Cu -1.79 1.48 -6.68; Cu -1.79 1.48 6.68; Cu 3.57 -0.22 6.12; Cu 3.57 -0.22 -6.12; Cu -3.58 -0.22 6.12; Cu -3.58 -0.22 -6.12; Cu 0.00 -2.47 7.26; Cu 0.00 -2.47 -7.26; Cu 0.00 3.18 -7.28; Cu 0.00 3.18 7.28; Cu 1.78 -0.78 -7.82; Cu 1.78 -0.78 7.82; Cu -1.79 -0.78 -7.82; Cu -1.79 -0.78 7.82; Cu 1.78 -4.17 -6.68; Cu 1.78 -4.17 6.68; Cu -1.79 -4.17 -6.68; Cu -1.79 -4.17 6.68; Cu 0.00 5.43 6.12; Cu 0.00 5.43 -6.12; Cu 0.00 0.89 8.35; Cu -0.01 0.89 -8.35; Cu 3.57 -2.47 -7.26; Cu 3.57 -2.47 7.26; Cu -3.57 -2.47 7.26; Cu -3.57 -2.47 -7.26; Cu 3.57 0.90 8.35; Cu 3.57 0.90 -8.35; Cu -3.58 0.90 8.35; Cu -3.58 0.90 -8.35; Cu 1.79 2.64 8.94; Cu 1.79 2.64 -8.94; Cu -1.80 2.64 -8.94; Cu -1.80 2.64 8.94; Cu 5.36 -0.78 -7.82; Cu 5.36 -0.78 7.82; Cu -5.37 -0.78 -7.82; Cu -5.37 -0.78 7.82; Cu 1.78 -3.01 -8.94; Cu 1.78 -3.01 8.94; Cu -1.79 -3.01 -8.94; Cu -1.79 -3.02 8.94; Cu 0.00 -4.76 8.36; Cu -0.01 -4.76 -8.36; Cu 0.00 -1.35 9.54; Cu -0.01 -1.36 -9.54; Cu 1.78 0.35 -10.07; Cu 1.78 0.35 10.07; Cu -1.79 0.35 -10.07; Cu -1.79 0.35 10.07; Cu 3.57 -1.36 -9.54; Cu 3.57 -1.35 9.54; Cu -3.58 -1.35 -9.54; Cu -3.58 -1.35 9.54; Cu -0.01 4.30 -9.55; Cu 0.00 4.30 9.55; Cu -0.01 2.07 -10.49; Cu -0.01 2.07 10.49; Cu 0.00 -3.58 -10.49; Cu 0.00 -3.58 10.49; Cu 3.57 2.07 -10.49; Cu 3.57 2.07 10.49; Cu -3.58 2.07 -10.49; Cu -3.58 2.07 10.49; Cu 5.36 0.35 -10.07; Cu 5.36 0.35 10.07; Cu -5.37 0.35 -10.07; Cu -5.37 0.35 10.07; Cu -0.01 -0.16 -11.63; Cu 1.78 -2.00 -11.63; Cu -1.79 -2.00 -11.63; Cu 3.57 -0.16 -11.63; Cu -3.58 -0.16 -11.63; Cu 1.78 3.66 -11.63; Cu -1.79 3.66 -11.63; Cu 0.00 5.49 -11.63"}, "run_times": ["relaxations with the learned potential PET-MAD, which propose the guest's sites, 3 runs (108 to 160 atoms): 152 to 504 s each on 16 vCPUs (AMD EPYC).", "r²SCAN relaxation, 18 runs (108 to 161 atoms): 95 to 945 s each on 8 vCPUs (AMD EPYC, AMD EPYC 9755, Intel Xeon).", "r²SCAN single point, with a search for lower electronic states, in the DFT code, 10 runs (108 to 161 atoms): 354 to 3,584 s each on 16 vCPUs (AMD EPYC, AMD EPYC 9755, Intel Xeon).", "PBEsol stresses of the perfect crystal, for its lattice, in the DFT code (1 atoms): 4 s on 16 vCPUs (AMD EPYC).", "PBEsol single point, with a search for lower electronic states, in the DFT code, 2 runs (108 atoms): 319 to 451 s each on 8 vCPUs (AMD EPYC).", "RPBE stresses of the perfect crystal, for its lattice, in the DFT code (1 atoms): 5 s on 16 vCPUs (AMD EPYC).", "RPBE single point, with a search for lower electronic states, in the DFT code, 2 runs (108 atoms): 466 s each on 8 vCPUs (AMD EPYC).", "r²SCAN single point, with a search for lower electronic states, in the DFT code, 2 runs (160 atoms): 67 to 87 s each on one H200.", "PBEsol single point, with a search for lower electronic states, in the DFT code, 4 runs (160 atoms): 760 to 1,320 s each on 16 vCPUs (AMD EPYC, Intel Xeon).", "PBEsol single point, with a search for lower electronic states, in the DFT code (160 atoms): 26 s on one H100.", "RPBE single point, with a search for lower electronic states, in the DFT code, 4 runs (160 atoms): 718 to 1,308 s each on 16 vCPUs (AMD EPYC, AMD EPYC 9755, Intel Xeon 6975P-C).", "RPBE single point, with a search for lower electronic states, in the DFT code (160 atoms): 26 s on one H200.", "r²SCAN relaxation, 5 runs (160 to 161 atoms): 147 to 324 s each on 16 vCPUs (AMD EPYC, Intel Xeon)."]}